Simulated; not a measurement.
{"series": "Pairs of F on a site of O with a defect on a site of La in hexagonal La2O3, at the charge 0", "what_changes": "the partner", "about": "These values are gathered from the members' own records, and the series may have further members that aren't given here. A pair of members is compared in the methods that have both. The methods disagree on it if two put it in opposite orders, each by more than any stated margin, and it's otherwise too close to tell if one is within that margin. Signs are counted likewise. A percentage is null where the mean size is within the margin. Agreement between methods doesn't show that they're right.", "quantities": [{"quantity": "the relaxation volume, in Å³", "methods_and_checks": ["Plane-wave PAW DFT, from supercells' stresses, with each method on its own lattice. Against measurements, and as a share of their mean size, HSE06 missed the volumes of 12 dopants in Si, Ge, GaAs and diamond by 20% on average, the pressure shifts of 16 levels in Si, Ge, GaAs and InP by 19%, and the traceless dipoles of 6 defects in Si and diamond by 26%, with every clear sign right. Most of those levels' shifts are largely the band's own. No other host was checked, and so no oxide or nitride."], "members": [{"member": "Al on a site of La", "HSE06": -0.7, "DD-r²SCAN": -2.7, "r²SCAN": -2.7}, {"member": "Ge on a site of La", "HSE06": 5.3, "DD-r²SCAN": 4.0, "r²SCAN": 4.0}, {"member": "Si on a site of La", "HSE06": 4.7, "DD-r²SCAN": 3.3, "r²SCAN": 3.2}, {"member": "Sr on a site of La", "HSE06": 3.8, "DD-r²SCAN": 2.6, "r²SCAN": 2.7}, {"member": "Zr on a site of La", "HSE06": 0.6, "DD-r²SCAN": -1.2, "r²SCAN": -1.5}], "agreement": {"margin": 0.7, "all methods": {"on_each_member's_sign": {"agree": 3, "disagree": 0, "too_close_to_tell": 2}, "on_each_pair's_order": {"agree": 8, "disagree": 0, "too_close_to_tell": 2}}, "DD-r²SCAN against HSE06": {"on_each_member's_sign": {"agree": 3, "disagree": 0, "too_close_to_tell": 2}, "on_each_pair's_order": {"agree": 8, "disagree": 0, "too_close_to_tell": 2}, "mean_difference": -1.54, "mean_absolute_difference_as_percent_of_the_mean_size": 51.0, "mean_absolute_difference_in_changes_between_members_as_percent_of_their_mean_size": 13.0}, "r²SCAN against HSE06": {"on_each_member's_sign": {"agree": 3, "disagree": 0, "too_close_to_tell": 2}, "on_each_pair's_order": {"agree": 8, "disagree": 0, "too_close_to_tell": 2}, "mean_difference": -1.6, "mean_absolute_difference_as_percent_of_the_mean_size": 53.0, "mean_absolute_difference_in_changes_between_members_as_percent_of_their_mean_size": 16.8}}}]}